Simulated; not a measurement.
{"series": "Adsorption of the hydrides of Ge, As, Se and Br on TiN(111), with a full layer of NH in the places of the next N", "what_changes": "the element", "about": "These values are gathered from the members' own records, and the series may have further members that aren't given here. A pair of members is compared in the methods that have both. The methods disagree on it if two put it in opposite orders, each by more than any stated margin, and it's otherwise too close to tell if one is within that margin. Signs are counted likewise. A percentage is null where the mean size is within the margin. Agreement between methods doesn't show that they're right.", "quantities": [{"quantity": "adsorption energy, in eV", "methods_and_checks": ["Plane-wave PAW DFT, with one adsorbate in a periodic slab's cell. A learned potential proposed the poses, r²SCAN+rVV10 relaxed the best, and the other functionals took its lowest structure, which they relaxed again on metals and left as it was elsewhere, so another form may be lower in them. Each value is for the lowest structure found in which the adsorbate stays whole, counted from the clean slab and the free adsorbate, and is negative for binding. A member that reacted in every start, or in effect in its lowest structure, is missing. Reactions weren't searched for and no barrier was calculated, so a member with no remark on a lower product may be only metastable too. Members can also differ in their cell, as each one's coverage shows, and unlike surfaces in their slab's thickness and in how fully they're ended."], "members": [{"member": "GeH4", "note": "1.1 per nm²; no bond to the surface; its class is unchecked against measurements", "r²SCAN+rVV10": -0.22, "rev-vdW-DF2": -0.2, "vdW-DF2": -0.22}, {"member": "AsH3", "note": "1.1 per nm²; no bond to the surface; its class is unchecked against measurements", "r²SCAN+rVV10": -0.23, "rev-vdW-DF2": -0.2, "vdW-DF2": -0.22}, {"member": "H2Se", "note": "1.1 per nm²; no bond to the surface; its class is unchecked against measurements", "r²SCAN+rVV10": -0.26, "rev-vdW-DF2": -0.22, "vdW-DF2": -0.22}, {"member": "HBr", "note": "1.1 per nm²; no bond to the surface; the search also met a lower product of a reaction, at -1.00 eV in r²SCAN+rVV10; its class is unchecked against measurements; its own record has a doubt. ", "r²SCAN+rVV10": -0.2, "rev-vdW-DF2": -0.18, "vdW-DF2": -0.2}], "agreement": {"margin": 0.05, "all methods": {"on_each_member's_sign": {"agree": 4, "disagree": 0}, "on_each_pair's_order": {"agree": 0, "disagree": 0, "too_close_to_tell": 6}}, "rev-vdW-DF2 against r²SCAN+rVV10": {"on_each_member's_sign": {"agree": 4, "disagree": 0}, "on_each_pair's_order": {"agree": 0, "disagree": 0, "too_close_to_tell": 6}, "mean_difference": 0.0275, "mean_absolute_difference_as_percent_of_the_mean_size": 12.1, "mean_absolute_difference_in_changes_between_members_as_percent_of_their_mean_size": null}, "vdW-DF2 against r²SCAN+rVV10": {"on_each_member's_sign": {"agree": 4, "disagree": 0}, "on_each_pair's_order": {"agree": 0, "disagree": 0, "too_close_to_tell": 6}, "mean_difference": 0.0125, "mean_absolute_difference_as_percent_of_the_mean_size": 5.5, "mean_absolute_difference_in_changes_between_members_as_percent_of_their_mean_size": null}}}]}